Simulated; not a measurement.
{"title": "Diffusion of Ni through TiC, as an interstitial", "series": ["Guests in TiC, between the sites", "Ni in conducting carbides, between the sites"], "method": "Plane-wave PAW DFT in our DFT code, in a neutral periodic cell of the ideal crystal, of fixed size, at 0 K, with no zero-point energy or spin–orbit coupling. The learned potential PET-OMat-S 1.0 proposed starting structures, and gives none of the values. r²SCAN relaxed them with quicker settings: a 2×2×2 k-mesh, a smearing of 0.2 eV, coarser grids, larger cores for a host's late metals, and plane waves that fade out around 390 eV. r²SCAN's energies are single points at those structures, on a 6×6×6 mesh (interpolated from a coarser one) with that cutoff at 510 eV and a search for lower electronic and magnetic states, and are extrapolated from a smearing of 0.1 eV to none. PBEsol, RPBE and optB86b-vdW gave single points on the coarse mesh, with spin only where r²SCAN has moments and with those structures stretched to each one's own lattice, and take r²SCAN's correction for the mesh. HSE06 did likewise at r²SCAN's lattice, for r²SCAN's lowest form and highest saddle alone, though a hybrid on so coarse a mesh is unreliable in a conductor.", "search": "The potential found 7 forms and tried 44 paths between them. r²SCAN then made 12 relaxations, screened the saddles that could matter by single points, and made 1 climbing-image elastic band, from bent starts. No saddle's vibrations were calculated. The search lets the guest push out a host atom that stays near, but adds no other defect to the ideal crystal. This is diffusion through the perfect lattice, while in a real film grain boundaries are often much faster.", "definitions": "The migration barrier is the highest saddle of the lowest path found on which the guest can travel without end, over the defect's lowest form. The highest saddle over the guest's own element is the solution energy plus the barrier. The guest comes from face-centred cubic Ni, whose atoms' moments, in μB, are 0.7 in r²SCAN, 0.6 in PBEsol, 0.7 in RPBE and 0.6 in optB86b-vdW. The host's formation energy takes its carbon from diamond. A relaxation volume is by how much the defect would swell a free crystal, and directions are on the conventional cell's three axes.", "known_errors": "Interstitials' barriers in compounds haven't been checked against measurements. In tests, a final mesh 1.6 times as dense moved 9 barriers by 0.01 eV on average (0.4% of their size, and 0.03 eV at most), and 21 vacancies' formation energies by 0.03 eV on average (1.4% of their size, and 0.13 eV at most). Cells of twice the size moved 14 barriers by 0.09 eV on average (3.0% of their size, and 0.39 eV at most), and 12 vacancies' formation energies by 0.07 eV on average (2.3% of their size, and 0.29 eV at most). VASP in our DFT code's place moved 7 barriers by 0.01 eV on average (0.3% of their size, and 0.02 eV at most), and 4 vacancies' formation energies by 0.01 eV on average (0.3% of their size, and 0.02 eV at most). The search can miss a lower path or form. Of 53 routes that a test searched again, twice as hard and with other potentials, 4 ended with a saddle or a resting form over 0.1 eV lower, and 2 with one that much higher, by up to 23% of the barrier. ", "host": {"name": "TiC", "structure": "rock salt", "space_group": "Fm-3m (225)", "r²SCAN lattice constants, Å": [4.328, 4.328, 4.328], "r²SCAN bulk modulus, GPa": 263, "supercell": "128 sites, at least 12.24 Å from their images", "formation energy, eV per atom": {"r²SCAN": -1.04, "PBEsol": -0.93, "RPBE": -0.88, "optB86b-vdW": -0.97}, "r²SCAN mean Bader charges, e": {"Ti": 1.79, "C": -1.79}, "r²SCAN chemical potentials, in eV from the pure elements'": {"Ti-rich (where C vacancies cost nothing)": {"Ti": -1.29, "C": -0.8}, "C-rich": {"Ti": -2.09, "C": 0.0}}}, "values": {"migration barrier, eV": {"r²SCAN": 1.57, "PBEsol": 1.46, "RPBE": 1.42, "optB86b-vdW": 1.42, "HSE06": 1.63}, "solution energy, eV": {"r²SCAN": 4.93, "PBEsol": 5.06, "RPBE": 4.9, "optB86b-vdW": 5.04}, "highest saddle over the guest's own element, eV": {"r²SCAN": 6.5, "PBEsol": 6.53, "RPBE": 6.32, "optB86b-vdW": 6.46}, "directions": "That barrier is for travel in all three dimensions.", "agreement": "r²SCAN, PBEsol, RPBE and optB86b-vdW put the migration barrier from 1.42 to 1.57 eV, a spread of 10% of r²SCAN's value."}, "rates": {"about": "Each is log₁₀ of a rate in s⁻¹, as ν exp(−E/kT) with that functional's energy. ν is 5.2 THz, the frequency in a sine-shaped well of the limiting hop's r²SCAN height, length and mass. That leaves out the entropy and the number of equivalent hops, which can add two or more decades, and an error of 0.1 eV is 0.75 decades at 400 °C.", "one interstitial's passages over the highest saddle": {"100 °C": {"r²SCAN": -8.5, "PBEsol": -7.1, "RPBE": -6.5, "optB86b-vdW": -6.5}, "400 °C": {"r²SCAN": 1.0, "PBEsol": 1.8, "RPBE": 2.1, "optB86b-vdW": 2.1}, "800 °C": {"r²SCAN": 5.4, "PBEsol": 5.8, "RPBE": 6.0, "optB86b-vdW": 6.0}}}, "the lowest form, in r²SCAN": {"form": "The guest lies off the sites, 1.87 Å from the nearest.", "guest's nearest atoms' distances, Å": {"C": [1.92, 1.92, 1.92, 1.92], "Ti": [2.16, 2.16, 2.16, 2.16]}, "guest's Bader charge, e": 0.08, "guest's Bader volume, Å³": 8.2, "guest's moment, μB": 0.0, "relaxation volume, Å³": 16.3, "atoms around the guest (x y z from it, Å)": "C -1.11 -1.11 -1.11; C -1.11 1.11 1.11; C 1.11 1.11 -1.11; C 1.11 -1.11 1.11; Ti -1.25 1.25 -1.25; Ti -1.25 -1.25 1.25; Ti 1.25 -1.25 -1.25; Ti 1.25 1.25 1.25"}, "the highest saddle, in r²SCAN": {"on a hop in which": "the guest moves 2.16 Å", "guest's nearest atoms' distances, Å": {"C": [1.78, 1.79], "Ti": [1.99, 2.04]}, "guest's Bader charge, e": -0.01, "guest's Bader volume, Å³": 9.3, "guest's moment, μB": 0.0, "relaxation volume, Å³": 17.1, "atoms around the guest (x y z from it, Å)": "C 1.20 0.00 -1.32; C -1.32 0.00 1.21; Ti 1.39 0.00 1.42; Ti -1.46 0.00 -1.43; C 1.07 2.13 1.09; C 1.08 -2.13 1.10; Ti 1.05 -2.13 -1.14; Ti 1.05 2.13 -1.14; Ti -1.15 -2.13 1.07; Ti -1.15 2.13 1.07; C -1.17 -2.14 -1.15; C -1.17 2.14 -1.16; Ti 3.26 0.00 -1.13; Ti -1.15 0.00 3.27; C 3.32 0.00 1.09"}, "path": {"about": "Energies here are r²SCAN's with the quicker settings, over form A, which is the lowest with the final ones. These hops can be repeated without end, and each round advances the guest by 2.16 Å along [0 1 0] on average.", "forms": {"A": {"energy, eV": 0.0, "form": "The guest lies off the sites, 1.87 Å from the nearest."}}, "hops": [{"from": "A", "to": "A", "in which": "the guest moves 2.16 Å", "top, eV": 1.52}]}, "run_times": ["r²SCAN relaxation of the perfect supercell, in our DFT code (128 atoms): 61 s on 16 vCPUs (AMD EPYC).", "r²SCAN single points at the full cutoff, on the fine mesh with a search for lower electronic states, and on the coarse mesh, in our DFT code, 3 runs (128 to 129 atoms): 470 to 583 s each on 32 vCPUs (AMD EPYC).", "single points in PBEsol, RPBE, optB86b-vdW, in our DFT code, 2 runs (128 to 129 atoms): 101 to 392 s each on 8 vCPUs (AMD EPYC).", "relaxations of a reference crystal or molecule in each functional, in our DFT code, 8 runs (1 to 8 atoms): 5 to 18 s each on 8 vCPUs (AMD EPYC).", "a search for forms and paths with the learned potential PET-OMat-S 1.0, which only proposes structures (129 atoms): 894 s on 8 vCPUs (AMD EPYC).", "a stretch of the search for the lowest path, which is many r²SCAN relaxations and elastic bands, in our DFT code (129 atoms): 1,147 s on 16 vCPUs (AMD EPYC).", "single points in HSE06, in our DFT code (129 atoms): 54 s on one H200."]}